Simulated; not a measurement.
{"material": "Pmmn Cu₃Sn(100) on Cmc2₁ Zn₂PN₃(100)", "family": "metals on semiconductors and insulators", "design": {"substrate": "Zn2PN3", "film": "Cu3Sn", "fit": 1}, "method": "One abrupt interface between two stoichiometric slabs in vacuum, at 0 K, with the film strained to the substrate. Indices are on the axes of each space group's standard setting. Each crystal was relaxed beforehand in r²SCAN+rVV10 in VASP. The learned potential PET-MAD ranked its faces and endings, and with D3 chose the arrangement, and but for magnetic metals and some other magnets set the film's thinning and inner displacements and each slab's far face, which DFT holds as they are. r²SCAN+rVV10 in our DFT code (PAW, 480 eV, dipole correction) relaxed up to 6 Å on each side of the interface, and the same atoms of each slab alone, for up to three pairs of endings. The values are those of the pair with the highest work of separation less the cost of its two cuts, which is the potential's less what the bare slabs gain in DFT. Band edges are those of the unstrained bulk crystals in HSE06, plus any spin–orbit shift from r²SCAN in VASP, lined up by the atoms' potentials in each slab's middle, and followed to the interface along any field there.", "check_against_measurements": {"summary": "The barriers were compared with published measurements on 249 pairs, whatever face was measured and with a pair's two barriers related by its measured gap, and were 0.45 eV off for electrons and 0.53 for holes (root mean square), with the largest misses on wide gaps. Their differences between two substrates under one metal beat predicting none, though for electrons only narrowly without the gaps of over 5 eV, but those between two metals on one substrate didn't: they were 0.44 eV off against 0.38, though 70% of those measured at 0.2 eV or more had the right sign. The works were compared with those of 62 pairs, mostly from liquid drops on ceramics or glass and then raised by 28% (the median by which the solid metals' calculated surface energies exceed their liquids' measured surface tensions), and were 0.76 J/m² too high on average, most of all on nitrides, SiC and diamond, and their differences were worse than predicting none (1.04 against 0.54 J/m²). The dipole is unchecked. Where two metals' barriers were calculated to differ by 0.65 eV or more, the measured difference was typically a third of that, so a ranking of metals is the calculation's, and may not hold in real contacts. The 25 electron barriers that were calculated at 0.6 eV or less, with 1.5 eV or more for holes, were 0.5 eV too low on average. About a fifth of the library was added after this comparison: most of its magnets, ordered alloys and semimetals, every crystal of over 24 atoms, and those with Pr, Nd or a noble gas. Eleven electron barriers with those metals, seven of them Cr's, were then 0.77 eV off, or 0.43 without Cr on BN, which was 2.2 eV too low. Three more were stopped unfinished.", "properties": {"electron barrier": {"bar": "missed, with an error in a change of substrate of 0.63 eV, against a bar of 0.40 and 1.31 for predicting no change", "least_change_taken_as_resolved": "0.65 eV"}, "hole barrier": {"bar": "missed, with an error in a change of substrate of 0.80 eV, against a bar of 0.40 and 1.71 for predicting no change", "least_change_taken_as_resolved": "0.8 eV"}}, "failed": {"a barrier's change between two metals on one substrate": "an error of 0.44 eV, against a bar of 0.40 and 0.38 for predicting no change", "work of separation": "an error in a change of 1.04 J/m², against a bar of 0.45 and 0.54 for predicting no change"}}, "known_limit": "Against measurements of liquid metals on crystals with a gap, this method's works of separation did worse than predicting no change. They are those of ideal, clean faces, and can be many times the measured ones, above all on diamond, SiC and nitrides.", "warnings": ["Nothing tests how far the two crystals would react in time, or whether this interface could be grown. Other faces, endings or oxygen contents can give very different values."], "substrate": {"formula": "Zn2PN3", "space_group": "Cmc2_1", "lattice_lengths_A": [9.309, 5.438, 4.92], "face": "(100)", "cells_in_the_ending": 1, "outer_planes_before_relaxing": "Zn₂N₂, P₂N₂ at 1.5 Å, Zn₂N₂ at 3.0 Å", "on_the_relaxed_bare_face": "each element's outermost atom lies at a depth of 0.0 Å for N, 0.1 Å for Zn and 1.3 Å for P", "hse06_gap_eV": 4.21, "r2scan_rvv10_gap_without_spin_orbit_coupling_eV": 3.13, "spin_orbit_coupling_included": true, "bare_ionisation_energy_eV": 6.09, "bare_electron_affinity_eV": 1.88}, "film": {"formula": "Cu3Sn", "space_group": "Pmmn", "lattice_lengths_A": [4.282, 5.459, 4.757], "face": "(100)", "cells_in_the_ending": 1, "outer_planes_before_relaxing": "Cu₃Sn, Cu₃Sn at 2.1 Å", "on_the_relaxed_bare_face": "each element's outermost atom lies at a depth of 0.0 Å for Sn and 0.3 Å for Cu", "note": "The lattice lengths are the unstrained crystal's, and the bare levels the strained film's.", "bare_work_function_eV": 4.75}, "fit": "1 cell of Cu₃Sn(100) on 1 of Zn₂PN₃(100), with [001] along [001], in 26.8 Å² and 72 atoms; the film is strained by +3.4% and −0.4% in the plane and −1.2% along its normal", "values": {"electron_barrier_eV": 2.15, "hole_barrier_eV": 2.06, "work_of_separation_J_per_m2": 1.37, "shortest_distance_across_A": 2.04, "interface_dipole_eV": 0.72}, "standard_errors": {}, "definitions": {"electron_barrier_eV": "The substrate's conduction edge less the Fermi level.", "hole_barrier_eV": "The Fermi level less the substrate's valence edge.", "work_of_separation_J_per_m2": "The energy to part the interface into two relaxed slabs, with the film still strained.", "shortest_distance_across_A": "The shortest distance between an atom of the substrate and one of the film.", "interface_dipole_eV": "How far joining raises the film's levels against the substrate's, from where a common vacuum level puts them."}, "search": ["the learned potential PET-MAD, with D3's dispersion, relaxed 32 placings, and has a work of separation of 1.49 J/m² for this one", "Zn₂PN₃ ends, before relaxing and in one cell of its face, in Zn₂N₂, P₂N₂ at 1.5 Å, Zn₂N₂ at 3.0 Å", "Cu₃Sn ends, before relaxing and in one cell of its face, in Cu₃Sn, Cu₃Sn at 2.1 Å"], "other_endings": [], "bonding": "shortest distance across 2.04 Å (Cu–N, the film's atom first); contacts within 1.17 times their covalent radii and 0.7 Å of both atoms' shortest: Cu–N 3.7 per nm² at 2.04 Å, Sn–N 3.7 per nm² at 2.29 Å, Cu–Zn 7.5 per nm² at 2.46 Å", "structure": {"cell_A": [[4.92, 0.0, 0.0], [0.0, 5.438, 0.0], [0.0, 0.0, 43.2]], "symbols": "Zn Zn N N P P N N N N Zn Zn Zn Zn N N P P N N N N Zn Zn Zn Zn N N P P N N N N Zn Zn Zn Zn N N P P N N N N Zn Zn Cu Cu Cu Sn Cu Cu Cu Sn Cu Cu Cu Sn Cu Cu Cu Sn Cu Cu Cu Sn Cu Cu Cu Sn", "substrate_atoms": 48, "positions_from_the_learned_potential_A": [[2.55, 3.49, 6.76], [0.09, 1.95, 6.75], [4.45, 3.79, 6.67], [1.99, 1.64, 6.67], [2.39, 0.88, 8.02], [4.85, 4.56, 8.02], [4.11, 0.65, 8.04], [1.65, 4.79, 8.04], [2.0, 1.65, 9.39], [4.46, 3.79, 9.39], [0.0, 1.85, 9.62], [2.47, 3.58, 9.62], [2.46, 0.87, 11.17], [4.92, 4.57, 11.17], [4.45, 1.07, 11.37], [1.99, 4.37, 11.37], [2.4, 3.59, 12.72], [4.86, 1.85, 12.72], [4.1, 3.36, 12.72], [1.64, 2.08, 12.72], [1.99, 4.37, 14.06], [4.45, 1.07, 14.06], [4.92, 4.57, 14.25], [2.46, 0.87, 14.25], [2.46, 3.58, 15.84], [4.92, 1.85, 15.84], [4.45, 3.79, 16.03], [1.99, 1.65, 16.03], [2.4, 0.87, 17.37], [4.86, 4.57, 17.37], [4.1, 0.64, 17.37], [1.64, 4.79, 17.37], [1.99, 1.66, 18.71], [4.45, 3.78, 18.71], [4.91, 1.85, 18.9], [2.45, 3.59, 18.89], [2.45, 0.88, 20.48], [4.91, 4.57, 20.47], [4.45, 1.06, 20.67], [1.98, 4.38, 20.66], [2.4, 3.6, 21.99], [4.85, 1.84, 22.03], [4.1, 3.37, 22.01], [1.64, 2.08, 22.02], [1.98, 4.42, 23.33], [4.43, 1.05, 23.37], [4.89, 4.54, 23.59], [2.43, 0.94, 23.61], [3.93, 3.58, 36.22], [1.15, 2.15, 36.2], [1.15, 5.01, 36.2], [3.63, 0.86, 36.53], [1.96, 0.86, 34.17], [4.56, 2.17, 34.18], [4.56, 4.99, 34.18], [2.12, 3.58, 34.2], [3.93, 3.58, 32.1], [1.18, 2.19, 32.09], [1.18, 4.97, 32.09], [3.64, 0.86, 32.05], [1.94, 0.9, 29.92], [4.59, 2.18, 29.96], [4.62, 4.95, 29.95], [2.11, 3.59, 30.07], [3.72, 3.53, 28.03], [1.14, 2.4, 27.85], [1.37, 4.95, 27.95], [3.88, 0.85, 27.65], [1.76, 0.88, 25.99], [4.68, 2.03, 25.11], [4.89, 4.32, 26.05], [2.38, 3.49, 25.37]], "relaxed_positions_A": [[2.55, 3.49, 6.76], [0.09, 1.95, 6.75], [4.45, 3.79, 6.67], [1.99, 1.64, 6.67], [2.39, 0.88, 8.02], [4.85, 4.56, 8.02], [4.11, 0.65, 8.04], [1.65, 4.79, 8.04], [2.0, 1.65, 9.39], [4.46, 3.79, 9.39], [0.0, 1.85, 9.62], [2.47, 3.58, 9.62], [2.46, 0.87, 11.17], [4.92, 4.57, 11.17], [4.45, 1.07, 11.37], [1.99, 4.37, 11.37], [2.4, 3.59, 12.72], [4.86, 1.85, 12.72], [4.1, 3.36, 12.72], [1.64, 2.08, 12.72], [1.99, 4.37, 14.06], [4.45, 1.07, 14.06], [4.92, 4.57, 14.25], [2.46, 0.87, 14.25], [2.46, 3.58, 15.84], [4.92, 1.85, 15.84], [4.45, 3.79, 16.03], [1.99, 1.65, 16.03], [2.4, 0.87, 17.37], [4.86, 4.57, 17.37], [4.1, 0.64, 17.37], [1.64, 4.79, 17.37], [1.99, 1.66, 18.72], [4.45, 3.78, 18.71], [4.92, 1.85, 18.9], [2.46, 3.58, 18.89], [2.46, 0.87, 20.49], [4.91, 4.57, 20.49], [4.45, 1.07, 20.67], [1.99, 4.38, 20.65], [2.4, 3.59, 22.0], [4.85, 1.85, 22.03], [4.1, 3.37, 22.02], [1.64, 2.08, 22.02], [1.97, 4.41, 23.33], [4.43, 1.05, 23.36], [4.89, 4.56, 23.61], [2.44, 0.93, 23.62], [3.92, 3.58, 36.23], [1.15, 2.15, 36.22], [1.15, 5.01, 36.22], [3.62, 0.86, 36.55], [1.96, 0.86, 34.18], [4.55, 2.17, 34.2], [4.56, 4.98, 34.2], [2.12, 3.58, 34.21], [3.92, 3.58, 32.12], [1.17, 2.19, 32.11], [1.17, 4.97, 32.11], [3.63, 0.86, 32.06], [1.94, 0.89, 29.93], [4.61, 2.17, 29.98], [4.63, 4.94, 29.96], [2.13, 3.59, 30.09], [3.72, 3.52, 28.04], [1.13, 2.39, 27.86], [1.37, 4.92, 27.94], [3.87, 0.85, 27.66], [1.77, 0.88, 25.99], [4.69, 2.03, 25.13], [4.86, 4.33, 26.06], [2.37, 3.48, 25.39]], "largest_force_eV_per_A": 0.079}, "run_times": ["structure search with the learned potential PET-MAD and D3 (72 atoms): 187 s on 16 vCPUs (AMD EPYC).", "r²SCAN+rVV10 potentials and edges of a bulk crystal in our DFT code (12 atoms): 5 s on 16 vCPUs (AMD EPYC).", "HSE06 band edges of a bulk crystal in our DFT code (12 atoms): 9 s on 16 vCPUs (AMD EPYC).", "r²SCAN+rVV10 relaxation of a slab in our DFT code, 3 runs (24 to 72 atoms): 47 to 254 s each on 16 vCPUs (AMD EPYC, Intel Xeon).", "r²SCAN+rVV10 single point of a slab in our DFT code, 3 runs (24 to 72 atoms): 26 to 112 s each on 16 vCPUs (AMD EPYC, Intel Xeon)."]}